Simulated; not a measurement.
{"reaction": "HfCpCl3 + Si(OH)(OSiH3)3 → Hf(OH)Cl3 + Si(OSiH3)3(cyclo[CHCHCHCHCH])", "site": "Si(OH)(OSiH3)3 stands for a lone silanol. The surface is silica.", "what": "Exchange. It breaks Hf–C and Si–O, and makes Hf–O and Si–C.", "abbreviations": {"Cp": "cyclopentadienyl, C5H5"}, "about": "In area-selective deposition, unwanted growth often starts at a few sites or flaws of the surface that should stay bare. This is one first reaction at such a site, of a precursor, a fragment of one, an inhibitor, a co-reactant or a by-product. The second reactant is a small molecule that stands for one site of a surface, and its other groups only cap the bonds that would go on into the solid. It's free in the gas, so it lacks the solid's stiffness, crowding and neighbouring sites, and a cap that bends round and binds can set a value or a trend. Each molecule is taken as a monomer, though some dimerise, as many of Al's do. The entropies and rates are those of two free molecules, so they don't give a chance of sticking to a surface. The reaction was listed by rule, so the same pair may react faster in another way, and its molecules may never have been made. A complex may be held by a cap, and needn't be the lowest. Formulas show which atoms were joined at the start, and no multiple bonds.", "method": {"program": "PySCF 2.15.1, in Gaussian basis sets with density fitting. Elements beyond Kr have scalar-relativistic core potentials, and lighter ones no relativity.", "search": "The learned potential OrbMol-v2 searched each molecule's shapes, conformers and spins. It sought the path from random guesses with the bonds half made, and by drawing the free molecules together, and followed each saddle down on both sides. Isomers of one complex are taken to interconvert freely.", "structures": "The lowest few forms of each molecule and the lowest path's saddles were relaxed in ωB97X-D3(BJ), in def2-TZVP with def2-SVP on C and H. So were that path's intermediates, and the reactants' complex and the deepest one where the potential binds them by over 34 kJ/mol, in one whole spin. That functional also gave the harmonic vibrations (by finite differences), the dipoles, the Mayer bond orders and the Hirshfeld charges, whose free atoms are spherical, spin-restricted Hartree–Fock ones.", "energies": "Single points on those structures in def2-TZVPD, with no counterpoise correction. ωB97M-V is the main method, and each molecule has the spin that is lowest in it. Open shells are unrestricted, and so is a singlet saddle, pair's complex or molecule with a partly filled d shell, where ωB97X-D3(BJ) finds that lower. Those states were tested for stability only in that functional, from which the others start. The d⁰ molecules of Cr, Ru and Os were tested too, unless a doubt says otherwise, but are taken as open shells only where all four functionals prefer that by 8 kJ/mol or more, since exact exchange favours it. Other singlet molecules are restricted and untested. r²SCAN has no exact exchange, and usually puts barriers too low. Spin–orbit coupling is left out, but for the levels of free O, OH and halogen atoms, which are from separate first-order PBE0 runs in our DFT code.", "thermal_terms": "Ideal gases at 1 bar, of rigid rotors with unscaled harmonic vibrations, each in one conformer. The entropy of modes under about 100 cm⁻¹ is damped by Grimme's formula. All the methods share these terms.", "rates": "Transition-state theory from the free reactants over each saddle, with Eckart's tunnelling. That is in series with their meeting, as hard spheres 5 Å across, and with the products' parting, by detailed balance with such a meeting (or for a single product, with its falling apart at kT/h). They're forward rates, in the limit of high pressure, with any complex in a steady state. An error of 10 kJ/mol changes one eightfold at 300 °C. The shared entropies' error can be tenfold too, and isn't in the spread.", "starts": "The second search also started from saddles that further searches had found on the potential, mostly by starting from the same molecule's at other sites."}, "known_errors": ["Against measurements on small molecules, ωB97M-V missed three of our five marks. Its reaction enthalpies are off by 7 kJ/mol on average (8%) in 27 cases with no transition metal, which passed, and by 20 (24%) in 14 with one, which missed. Its 16 rates of abstraction are off threefold on average, which passed. Its 12 other rates are off twentyfold, and their changes between like cases by 106%, which missed. The worst are its only two of transition metals: Ti(NMe2)4 with NH3 is ten million times too slow, for no known reason, and Fe(CO)4 with H2, which changes spin, 20,000 times too fast. Its 20 activation energies are off by 7 kJ/mol (42%), which missed. In that order CCSD(T), which lacks that Ti case, is off by 6%, 16%, elevenfold, eightfold and 21%. Four more cases have no calculated rate. Nearly all the rates are of silanes and germanes, and none is of Mo, W, Ru, Rh or Ir, nor of an exchange between centres, a silylation, an addition to an oxo or a transfer of O.", "In 47 random cases with a rate, most of them small, a separate search from other random starts gave one over ten times higher in 1 (2%), by 300,000 times, and over ten times lower in 2.", "DFT refines only the potential's lowest saddle for a stage, unless that fails. ", "No site's model was checked against a measurement on a surface. So a small difference between two sites may be chance."], "molecules": {"HfCpCl3": {"spin": "singlet", "reacting_bonds": ["Hf–C 2.47 Å, order 0.37; summed over that group's 5 donor atoms, 1.82"], "charges_e": ["Hf +0.56"], "dipole_D": 4.32, "symmetry_number": 1}, "Si(OH)(OSiH3)3": {"spin": "singlet", "reacting_bonds": ["Si–O 1.63 Å, order 1.34"], "charges_e": ["Si +0.61"], "dipole_D": 0.85, "symmetry_number": 1}, "Hf(OH)Cl3": {"spin": "singlet", "reacting_bonds": ["Hf–O 1.89 Å, order 1.14"], "charges_e": ["Hf +0.72"], "dipole_D": 2.94, "symmetry_number": 3}, "Si(OSiH3)3(cyclo[CHCHCHCHCH])": {"spin": "singlet", "reacting_bonds": ["Si–C 1.87 Å, order 0.98"], "charges_e": ["Si +0.56"], "dipole_D": 0.71, "symmetry_number": 1}}, "reaction_enthalpy_at_298_K_kJ_mol": {"ωB97M-V": 110.6, "PW6B95-D3(BJ)": 116.5, "PBE0-D3(BJ)": 107.5, "r²SCAN-D4": 104.3, "range": "12.2 kJ/mol, 11% of their mean size", "signs": "agree"}, "of_which_zero_point_kJ_mol": -5.6, "reaction_entropy_at_298_K_J_mol_K": -14.8, "ωB97M-V_reaction_free_energy_at_1_bar_kJ_mol": {"100 °C": 115.6, "200 °C": 116.2, "300 °C": 116.6, "400 °C": 116.9}, "paths": [{"whole_spin": "singlet", "tries": 250, "path": "The lowest that one search found. A lower one may exist.", "another_search": "Those tries were in two searches, and the other's path is 1.3 powers of ten slower at 300 °C in ωB97M-V.", "stages": [{"saddle_between": "the reactants' complex and the products' complex, by descents on the potential, whose saddle is like this one", "imaginary_mode_cm-1": "129i", "enthalpy_over_the_free_reactants_at_298_K_kJ_mol": {"ωB97M-V": 104.3, "PW6B95-D3(BJ)": 100.2, "PBE0-D3(BJ)": 103.0, "r²SCAN-D4": 102.8, "range": "4.1 kJ/mol, 4% of their mean size", "signs": "agree"}, "of_which_zero_point_kJ_mol": 4.7, "entropy_at_298_K_J_mol_K": -265.2, "parting": ["Hf–C 2.53 Å, order 0.47; summed over that group's 5 donor atoms, 0.66", "Si–O 1.74 Å, order 0.95"], "forming": ["Hf–O 2.18 Å, order 0.52", "Si–C 2.63 Å, order 0.27"], "other_bonds_between_the_two": ["Hf–O 2.28 Å, order 0.33", "C–Si 2.66 Å, order 0.21"], "charge_on_the_first_reactants_atoms_e": -0.1, "structure_Å": "Hf 0.00 0.00 0.00; C -2.21 -2.28 -0.33; H -1.66 -3.17 -0.02; C -2.26 -1.05 0.40; H -2.04 -0.95 1.46; C -3.11 -0.16 -0.34; H -3.45 0.82 0.00; C -3.50 -0.81 -1.53; H -4.21 -0.43 -2.26; C -2.94 -2.13 -1.51; H -3.09 -2.90 -2.28; Cl 0.94 -2.02 0.75; Cl -0.33 1.29 1.95; Cl 2.01 0.89 -0.86; O -0.75 -0.42 -2.01; H -1.27 -1.27 -1.99; Si -1.74 0.98 -2.31; O -1.18 1.26 -3.82; Si 0.07 0.65 -4.73; H 0.06 1.41 -6.00; H 1.36 0.83 -4.02; H -0.18 -0.78 -5.00; O -3.14 1.81 -2.40; Si -3.86 2.53 -3.71; H -5.15 3.08 -3.22; H -4.12 1.52 -4.76; H -3.02 3.62 -4.24; O -0.95 1.77 -1.07; Si -1.15 3.37 -0.56; H -2.29 3.44 0.37; H 0.12 3.78 0.06; H -1.42 4.16 -1.79"}], "lowest_complexes_found": [{"what": "the reactants' complex", "enthalpy_over_the_free_reactants_at_298_K_kJ_mol": {"ωB97M-V": -65.2, "PW6B95-D3(BJ)": -67.2, "PBE0-D3(BJ)": -58.0, "r²SCAN-D4": -53.5, "range": "13.7 kJ/mol, 22% of their mean size", "signs": "agree"}, "entropy_at_298_K_J_mol_K": -228.7, "parting": ["Hf–C 2.46 Å, order 0.40; summed over that group's 5 donor atoms, 1.93", "Si–O 1.68 Å, order 1.00"], "forming": ["Hf–O 2.30 Å, order 0.37", "Si–C 3.98 Å, order 0.00"], "charge_on_the_first_reactants_atoms_e": -0.06}]}], "rates": {"°C": [100, 200, 300, 400], "log10_rate_constant_cm3_per_molecule_and_s": {"ωB97M-V": [-34.8, -31.4, -29.2, -27.6], "PW6B95-D3(BJ)": [-34.2, -31.0, -28.8, -27.2], "PBE0-D3(BJ)": [-34.6, -31.3, -29.1, -27.5], "r²SCAN-D4": [-34.6, -31.3, -29.0, -27.4], "range": [0.6, 0.4, 0.4, 0.4]}, "ωB97M-V_log10_chance_per_collision": [-25.1, -21.8, -19.6, -18.0], "ωB97M-V_limited_at_300_°C_by": "a saddle", "ωB97M-V_tunnelling_factor_at_the_highest_saddle": [1.0, 1.0, 1.0, 1.0]}, "doubts": ["Some of these results are doubtful; see the notes after them."], "notes_on_the_results": {"doubts": ["The highest saddle is also held by another of the model's groups (Hf–O 2.28 Å, order 0.33). Unless that is a neighbouring group of the site itself, a surface may not offer it, so the saddle may lie too low."]}, "run_times": ["search over shapes, conformers and spins, with the learned potential OrbMol-v2, 3 runs (6 to 18 atoms): 24 to 70 s each on 4 vCPUs (AMD EPYC).", "ωB97X-D3(BJ) relaxations and vibrations, and single points in four functionals, in PySCF, 2 runs (6 to 14 atoms): 146 to 1,043 s each on 8 vCPUs (AMD EPYC, Intel Xeon).", "ωB97X-D3(BJ) relaxations and vibrations, and single points in four functionals, in PySCF, 2 runs (18 to 26 atoms): 841 to 2,479 s each on 16 vCPUs (AMD EPYC).", "search over shapes, conformers and spins, with the learned potential OrbMol-v2 (26 atoms): 172 s on 16 vCPUs (AMD EPYC).", "search for a reaction's path, with the learned potential OrbMol-v2, 2 runs (32 atoms): 1,852 to 2,330 s each on 16 vCPUs (AMD EPYC, Intel Xeon).", "ωB97X-D3(BJ) saddle search and vibrations, and single points in four functionals, in PySCF, 2 runs (32 atoms): 10,115 to 20,575 s each on 32 vCPUs (AMD EPYC).", "ωB97X-D3(BJ) relaxation of a complex, its vibrations, and single points in four functionals, in PySCF, 2 runs (32 atoms): 12,673 to 16,830 s each on 32 vCPUs (AMD EPYC, Intel Xeon)."]}